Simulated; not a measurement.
{"material": "R-3m RbLuS₂(0001) on R-3m BaSiF₆(11-20)", "family": "junctions of semiconductors and insulators", "design": {"substrate": "BaSiF6", "film": "RbLuS2", "fit": 1}, "method": "One abrupt interface between two stoichiometric slabs in vacuum, at 0 K, with the film strained to the substrate. Indices are on the axes of each space group's standard setting. Each crystal was relaxed beforehand in r²SCAN+rVV10 in VASP. The learned potential PET-MAD ranked its faces and endings, and with D3 chose the arrangement, and but for magnetic metals and some other magnets set the film's thinning and inner displacements and each slab's far face, which DFT holds as they are. r²SCAN+rVV10 in our DFT code (PAW, 480 eV, dipole correction) relaxed up to 6 Å on each side of the interface, and the same atoms of each slab alone, for up to three pairs of endings. The values are those of the pair with the highest work of separation less the cost of its two cuts, which is the potential's less what the bare slabs gain in DFT. Band edges are those of the unstrained bulk crystals in HSE06, plus any spin–orbit shift from r²SCAN in VASP, lined up by the atoms' potentials in each slab's middle, and followed to the interface along any field there.", "check_against_measurements": {"summary": "The valence offsets were compared with published measurements on 103 pairs, whatever face was measured, and the conduction offsets on 40, many of them derived from measured gaps. They were 0.91 and 0.93 eV off (root mean square). Half of the valence offsets were within 0.38 eV, but 19 missed by over 1 eV, and the worst by 3.9 eV. Sorted afterwards, those with a face that is said to be made neutral by a partly filled plane, or with a warning of a field, did no better than predicting no change, and those with a gap of over 6 eV were about 1.2 eV off. The work and the dipole are unchecked. About a fifth of the library was added after this comparison: most of its magnets, ordered alloys and semimetals, every crystal of over 24 atoms, and those with Pr, Nd or a noble gas.", "properties": {"valence offset": {"bar": "missed, with a mean error in a change of 0.92 eV, against a bar of 0.35 and 1.76 for predicting no change", "least_change_taken_as_resolved": "0.95 eV"}, "conduction offset": {"bar": "missed, with a mean error in a change of 0.70 eV, against a bar of 0.35 and 1.42 for predicting no change", "least_change_taken_as_resolved": "0.95 eV"}}}, "known_limit": "Where our DFT code holds a lanthanide's 4f shell in the core, it uses pslibrary's PAW files with an added f projector. That projector was set by agreement with VASP, so a repeat in VASP isn't wholly independent.", "warnings": ["The 4f electrons of Lu are held in the core, as for a trivalent atom, by pslibrary's PAW files with an added f projector that was set by agreement with VASP.", "Nothing tests how far the two crystals would react in time, or whether this interface could be grown. Other faces, endings or oxygen contents can give very different values."], "caution": "Some of these results are doubtful; see the notes after them.", "substrate": {"formula": "BaSiF6", "space_group": "R-3m", "lattice_lengths_A": [7.131, 7.131, 6.939], "face": "(11-20)", "cells_in_the_ending": 1, "outer_planes_before_relaxing": "F₂, BaSiF₂ at 1.2 Å, F₂ at 2.4 Å", "on_the_relaxed_bare_face": "each element's outermost atom lies at a depth of 0.0 Å for F, 1.1 Å for Si and 1.3 Å for Ba", "hse06_gap_eV": 10.32, "r2scan_rvv10_gap_without_spin_orbit_coupling_eV": 8.84, "spin_orbit_coupling_included": true, "bare_ionisation_energy_eV": 10.49, "bare_electron_affinity_eV": 0.18}, "film": {"formula": "RbLuS2", "space_group": "R-3m", "lattice_lengths_A": [3.949, 3.949, 22.801], "face": "(0001)", "cells_in_the_ending": 2, "outer_planes_before_relaxing": "Rb, S₂ at 2.4 Å", "on_the_relaxed_bare_face": "each element's outermost atom lies at a depth of 0.0 Å for Rb, 2.1 Å for S and 3.5 Å for Lu", "note": "The lattice lengths are the unstrained crystal's, and the bare levels the strained film's.", "hse06_gap_eV": 3.23, "r2scan_rvv10_gap_without_spin_orbit_coupling_eV": 2.69, "spin_orbit_coupling_included": true, "bare_ionisation_energy_eV": 1.99, "bare_electron_affinity_eV": -1.25}, "fit": "6 cells of RbLuS₂(0001) on 3 of BaSiF₆(11-20), with [1-100] along [0001], in 85.7 Å² and 216 atoms; the film is strained by +4.3% and +1.5% in the plane and −1.7% along its normal", "values": {"valence_offset_eV": 8.19, "conduction_offset_eV": 1.1, "work_of_separation_J_per_m2": 0.21, "shortest_distance_across_A": 2.83, "interface_dipole_eV": -0.32, "alignment": "staggered (type II), with the lower conduction edge in BaSiF₆ and the higher valence edge in RbLuS₂"}, "standard_errors": {}, "definitions": {"valence_offset_eV": "The film's valence edge less the substrate's.", "conduction_offset_eV": "The film's conduction edge less the substrate's.", "work_of_separation_J_per_m2": "The energy to part the interface into two relaxed slabs, with the film still strained.", "shortest_distance_across_A": "The shortest distance between an atom of the substrate and one of the film.", "interface_dipole_eV": "How far joining raises the film's levels against the substrate's, from where a common vacuum level puts them."}, "search": ["the learned potential PET-MAD, with D3's dispersion, relaxed 32 placings, and has a work of separation of 0.61 J/m² for this one", "BaSiF₆ ends, before relaxing and in one cell of its face, in F₂, BaSiF₂ at 1.2 Å, F₂ at 2.4 Å", "RbLuS₂(0001) is made neutral by a partly filled outer plane, and ends, before relaxing and in 2 cells of its face, in Rb, S₂ at 2.4 Å"], "other_endings": [], "bonding": "shortest distance across 2.83 Å (Rb–F, the film's atom first); contacts within 1.17 times their covalent radii and 0.7 Å of both atoms' shortest: Rb–F 7.0 per nm² at 2.83–3.00 Å", "structure": {"cell_A": [[3.398, 6.049, 0.0], [-10.769, 6.049, 0.0], [0.0, 0.0, 57.6]], "symbols": "F F Ba Si F F F F F F Ba Si F F F F F F Ba Si F F F F F F Ba Si F F F F F F Ba Si F F F F F F Ba Si F F F F F F Ba Si F F F F F F Ba Si F F F F F F Ba Si F F F F F F Ba Si F F F F F F Ba Si F F F F F F Ba Si F F F F F F Ba Si F F F F F F Ba Si F F F F F F Ba Si F F F F F F Ba Si F F F F F F Ba Si F F F F F F Ba Si F F F F Rb S S Lu Lu S S Rb Rb S S Lu Lu S S Rb Rb S S Lu Lu S S Rb Rb S S Lu Lu S S Rb Rb S S Lu Lu S S Rb Rb S S Lu Lu S S Rb Rb S S Lu Lu S S Rb Rb S S Lu Lu S S Rb Rb S S Lu Lu S S Rb", "substrate_atoms": 144, "positions_from_the_learned_potential_A": [[-2.64, 6.67, 6.57], [-9.46, 5.42, 6.58], [-5.38, 3.02, 7.85], [-8.41, 6.05, 7.7], [-7.62, 4.52, 7.73], [-4.47, 7.57, 7.73], [-9.45, 5.48, 8.94], [-2.63, 6.62, 8.94], [-3.26, 9.61, 10.2], [-5.43, 8.54, 10.2], [-6.05, 6.05, 11.34], [-4.35, 9.07, 11.4], [-3.64, 7.54, 11.38], [-5.05, 10.61, 11.38], [-5.43, 8.54, 12.57], [-3.26, 9.61, 12.57], [-2.6, 6.58, 13.76], [-9.49, 5.51, 13.76], [-1.99, 9.07, 14.95], [-8.41, 6.05, 14.95], [-7.7, 4.51, 14.95], [-4.39, 7.59, 14.95], [-9.49, 5.51, 16.14], [-2.6, 6.58, 16.14], [-3.26, 9.61, 17.33], [-5.43, 8.54, 17.33], [-6.05, 6.05, 18.52], [-4.35, 9.07, 18.52], [-3.64, 7.53, 18.52], [-5.05, 10.62, 18.52], [-5.43, 8.54, 19.7], [-3.26, 9.61, 19.7], [-2.6, 6.58, 20.9], [-9.49, 5.51, 20.9], [-1.99, 9.06, 22.0], [-8.41, 6.05, 22.06], [-7.68, 4.52, 22.1], [-4.4, 7.56, 22.12], [-9.47, 5.49, 23.27], [-2.6, 6.58, 23.28], [-3.27, 9.62, 24.6], [-5.4, 8.55, 24.61], [-6.04, 6.06, 25.45], [-4.33, 9.08, 25.82], [-3.58, 7.53, 25.82], [-5.09, 10.63, 25.82], [-5.4, 8.49, 26.98], [-3.27, 9.68, 26.97], [-7.36, 6.67, 6.57], [-0.02, 5.42, 6.58], [-6.71, 9.07, 7.85], [1.04, 6.05, 7.7], [1.83, 4.52, 7.73], [-9.19, 7.57, 7.73], [-0.01, 5.48, 8.94], [-7.35, 6.62, 8.94], [-7.99, 9.61, 10.2], [0.62, 2.49, 10.2], [-7.37, 12.1, 11.34], [-9.07, 9.07, 11.4], [-8.37, 7.54, 11.38], [1.0, 4.56, 11.38], [0.61, 2.49, 12.57], [-7.98, 9.61, 12.57], [-7.32, 6.58, 13.76], [-0.05, 5.51, 13.76], [-6.71, 9.07, 14.95], [1.04, 6.05, 14.95], [1.74, 4.51, 14.95], [-9.11, 7.59, 14.95], [-0.05, 5.51, 16.14], [-7.32, 6.58, 16.14], [-7.98, 9.61, 17.33], [0.61, 2.49, 17.33], [-7.37, 12.1, 18.52], [-9.07, 9.07, 18.52], [-8.36, 7.53, 18.52], [0.99, 4.57, 18.52], [0.61, 2.49, 19.7], [-7.98, 9.61, 19.7], [-7.32, 6.58, 20.9], [-0.05, 5.51, 20.9], [-6.71, 9.07, 22.0], [1.04, 6.05, 22.06], [1.76, 4.52, 22.1], [-9.13, 7.58, 22.11], [-0.04, 5.49, 23.28], [-7.33, 6.61, 23.27], [-8.05, 9.62, 24.55], [0.61, 2.45, 24.63], [-7.34, 12.07, 25.48], [1.69, 3.04, 25.8], [-8.27, 7.57, 25.84], [0.9, 4.56, 25.79], [0.7, 2.44, 27.01], [-8.0, 9.75, 26.91], [2.08, 6.67, 6.57], [-4.74, 5.42, 6.58], [-0.66, 3.02, 7.85], [-3.68, 6.05, 7.7], [-2.9, 4.52, 7.73], [0.25, 7.57, 7.73], [-4.73, 5.48, 8.94], [2.09, 6.62, 8.94], [-1.94, 3.56, 10.2], [-4.11, 2.49, 10.2], [-1.32, 6.05, 11.34], [-3.02, 3.02, 11.4], [-2.32, 1.49, 11.38], [-3.72, 4.56, 11.38], [-4.11, 2.49, 12.57], [-1.94, 3.56, 12.57], [2.12, 6.58, 13.76], [-4.77, 5.51, 13.76], [-0.66, 3.02, 14.95], [-3.69, 6.05, 14.95], [-2.98, 4.51, 14.95], [0.33, 7.59, 14.95], [-4.77, 5.51, 16.14], [2.12, 6.58, 16.14], [-1.94, 3.56, 17.33], [-4.11, 2.49, 17.33], [-1.32, 6.05, 18.52], [-3.02, 3.02, 18.52], [-2.32, 1.48, 18.52], [-3.73, 4.57, 18.52], [-4.11, 2.49, 19.7], [-1.94, 3.56, 19.7], [2.12, 6.58, 20.9], [-4.77, 5.51, 20.9], [-0.66, 3.03, 22.0], [-3.68, 6.04, 22.06], [-2.96, 4.51, 22.1], [0.32, 7.58, 22.12], [-4.75, 5.47, 23.28], [2.11, 6.6, 23.28], [-2.0, 3.62, 24.62], [-4.07, 2.45, 24.69], [-1.32, 6.06, 25.53], [-3.0, 3.03, 25.86], [-2.15, 1.54, 25.85], [-3.84, 4.53, 25.9], [-3.97, 2.37, 27.07], [-1.94, 3.7, 26.99], [-1.33, 2.0, 51.03], [-0.2, 4.03, 48.98], [-0.29, 8.06, 48.99], [0.93, 6.03, 47.59], [-2.54, 4.05, 47.57], [-1.33, 2.01, 46.17], [-1.41, 6.07, 46.17], [-0.27, 8.1, 43.88], [-0.17, 4.07, 43.88], [-2.53, 4.06, 41.54], [0.96, 6.08, 41.54], [-1.4, 6.08, 40.15], [-1.3, 2.05, 40.15], [-0.26, 8.1, 38.75], [-0.17, 4.07, 38.75], [0.96, 6.08, 36.41], [-2.53, 4.07, 36.41], [-1.28, 2.09, 34.19], [-1.38, 6.1, 34.19], [-0.13, 4.12, 32.73], [-3.65, 2.05, 32.75], [0.99, 6.13, 31.36], [-2.51, 4.09, 31.37], [-1.18, 2.12, 29.22], [-4.92, 4.02, 51.03], [-3.79, 6.04, 48.98], [-3.88, 10.08, 48.99], [-2.66, 8.05, 47.59], [-6.13, 6.07, 47.57], [-4.92, 4.03, 46.17], [-5.0, 8.08, 46.17], [-3.85, 10.11, 43.88], [-3.76, 6.08, 43.88], [-6.12, 6.08, 41.54], [-2.63, 8.09, 41.54], [-4.99, 8.1, 40.15], [-4.89, 4.06, 40.15], [-3.85, 10.12, 38.75], [-3.76, 6.08, 38.75], [-2.63, 8.1, 36.41], [-6.12, 6.08, 36.41], [-4.88, 4.1, 34.19], [-4.96, 8.12, 34.21], [-3.74, 6.12, 32.72], [-7.24, 4.1, 32.72], [-2.62, 8.13, 31.39], [-6.11, 6.14, 31.34], [-4.9, 4.02, 29.22], [-8.51, 6.04, 51.03], [-7.38, 8.06, 48.98], [3.3, 6.05, 48.99], [-6.25, 10.06, 47.59], [1.04, 2.03, 47.57], [-8.5, 6.05, 46.17], [2.18, 4.05, 46.17], [3.32, 6.08, 43.88], [-7.35, 8.1, 43.88], [1.06, 2.05, 41.54], [-6.22, 10.11, 41.54], [2.19, 4.06, 40.15], [-8.48, 6.08, 40.15], [3.32, 6.08, 38.75], [-7.35, 8.1, 38.75], [-6.22, 10.11, 36.41], [1.06, 2.05, 36.41], [-8.46, 6.12, 34.21], [2.2, 4.1, 34.21], [-7.31, 8.15, 32.81], [-0.06, 0.06, 32.73], [-6.19, 10.18, 31.41], [1.12, 2.1, 31.39], [-7.29, 8.3, 29.14]], "relaxed_positions_A": [[-2.64, 6.67, 6.57], [-9.46, 5.42, 6.58], [-5.38, 3.02, 7.85], [-8.41, 6.05, 7.7], [-7.62, 4.52, 7.73], [-4.47, 7.57, 7.73], [-9.45, 5.48, 8.94], [-2.63, 6.62, 8.94], [-3.26, 9.61, 10.2], [-5.43, 8.54, 10.2], [-6.05, 6.05, 11.34], [-4.35, 9.07, 11.4], [-3.64, 7.54, 11.38], [-5.05, 10.61, 11.38], [-5.43, 8.54, 12.57], [-3.26, 9.61, 12.57], [-2.6, 6.58, 13.76], [-9.49, 5.51, 13.76], [-1.99, 9.07, 14.95], [-8.41, 6.05, 14.95], [-7.7, 4.51, 14.95], [-4.39, 7.59, 14.95], [-9.49, 5.51, 16.14], [-2.6, 6.58, 16.14], [-3.26, 9.61, 17.33], [-5.43, 8.54, 17.33], [-6.05, 6.05, 18.52], [-4.35, 9.07, 18.52], [-3.64, 7.53, 18.52], [-5.05, 10.62, 18.52], [-5.43, 8.54, 19.7], [-3.26, 9.61, 19.7], [-2.6, 6.58, 20.9], [-9.49, 5.51, 20.9], [-1.99, 9.06, 22.11], [-8.41, 6.05, 22.07], [-7.7, 4.51, 22.07], [-4.39, 7.57, 22.08], [-9.49, 5.52, 23.26], [-2.6, 6.56, 23.27], [-3.29, 9.63, 24.47], [-5.39, 8.51, 24.47], [-6.04, 6.05, 25.57], [-4.34, 9.08, 25.7], [-3.57, 7.55, 25.68], [-5.12, 10.61, 25.69], [-5.41, 8.46, 26.83], [-3.28, 9.69, 26.82], [-7.36, 6.67, 6.57], [-0.02, 5.42, 6.58], [-6.71, 9.07, 7.85], [1.04, 6.05, 7.7], [1.83, 4.52, 7.73], [-9.19, 7.57, 7.73], [-0.01, 5.48, 8.94], [-7.35, 6.62, 8.94], [-7.99, 9.61, 10.2], [0.62, 2.49, 10.2], [-7.37, 12.1, 11.34], [-9.07, 9.07, 11.4], [-8.37, 7.54, 11.38], [1.0, 4.56, 11.38], [0.61, 2.49, 12.57], [-7.98, 9.61, 12.57], [-7.32, 6.58, 13.76], [-0.05, 5.51, 13.76], [-6.71, 9.07, 14.95], [1.04, 6.05, 14.95], [1.74, 4.51, 14.95], [-9.11, 7.59, 14.95], [-0.05, 5.51, 16.14], [-7.32, 6.58, 16.14], [-7.98, 9.61, 17.33], [0.61, 2.49, 17.33], [-7.37, 12.1, 18.52], [-9.07, 9.07, 18.52], [-8.36, 7.53, 18.52], [0.99, 4.57, 18.52], [0.61, 2.49, 19.7], [-7.98, 9.61, 19.7], [-7.32, 6.58, 20.9], [-0.05, 5.51, 20.9], [-6.71, 9.07, 22.1], [1.03, 6.05, 22.08], [1.74, 4.51, 22.07], [-9.11, 7.58, 22.07], [-0.06, 5.53, 23.27], [-7.33, 6.58, 23.26], [-8.05, 9.62, 24.45], [0.64, 2.42, 24.48], [-7.36, 12.07, 25.61], [1.68, 3.02, 25.69], [-8.29, 7.55, 25.69], [0.89, 4.53, 25.67], [0.65, 2.4, 26.84], [-8.03, 9.71, 26.8], [2.08, 6.67, 6.57], [-4.74, 5.42, 6.58], [-0.66, 3.02, 7.85], [-3.68, 6.05, 7.7], [-2.9, 4.52, 7.73], [0.25, 7.57, 7.73], [-4.73, 5.48, 8.94], [2.09, 6.62, 8.94], [-1.94, 3.56, 10.2], [-4.11, 2.49, 10.2], [-1.32, 6.05, 11.34], [-3.02, 3.02, 11.4], [-2.32, 1.49, 11.38], [-3.72, 4.56, 11.38], [-4.11, 2.49, 12.57], [-1.94, 3.56, 12.57], [2.12, 6.58, 13.76], [-4.77, 5.51, 13.76], [-0.66, 3.02, 14.95], [-3.69, 6.05, 14.95], [-2.98, 4.51, 14.95], [0.33, 7.59, 14.95], [-4.77, 5.51, 16.14], [2.12, 6.58, 16.14], [-1.94, 3.56, 17.33], [-4.11, 2.49, 17.33], [-1.32, 6.05, 18.52], [-3.02, 3.02, 18.52], [-2.32, 1.48, 18.52], [-3.73, 4.57, 18.52], [-4.11, 2.49, 19.7], [-1.94, 3.56, 19.7], [2.12, 6.58, 20.9], [-4.77, 5.51, 20.9], [-0.66, 3.03, 22.11], [-3.68, 6.04, 22.07], [-2.98, 4.5, 22.07], [0.33, 7.6, 22.09], [-4.77, 5.51, 23.26], [2.13, 6.58, 23.27], [-1.99, 3.61, 24.49], [-4.07, 2.45, 24.51], [-1.32, 6.06, 25.69], [-3.01, 3.03, 25.72], [-2.21, 1.51, 25.71], [-3.82, 4.54, 25.72], [-4.04, 2.41, 26.88], [-1.95, 3.66, 26.85], [-1.32, 2.01, 50.97], [-0.19, 4.03, 48.92], [-0.28, 8.07, 48.93], [0.94, 6.03, 47.53], [-2.54, 4.05, 47.51], [-1.32, 2.02, 46.11], [-1.4, 6.07, 46.11], [-0.26, 8.1, 43.82], [-0.16, 4.07, 43.82], [-2.52, 4.06, 41.48], [0.97, 6.08, 41.48], [-1.39, 6.08, 40.08], [-1.3, 2.05, 40.08], [-0.26, 8.1, 38.69], [-0.16, 4.07, 38.69], [0.97, 6.08, 36.35], [-2.52, 4.07, 36.35], [-1.28, 2.08, 33.99], [-1.38, 6.1, 34.0], [-0.13, 4.12, 32.6], [-3.65, 2.06, 32.61], [0.99, 6.12, 31.17], [-2.51, 4.11, 31.2], [-1.18, 2.16, 29.22], [-4.91, 4.02, 50.97], [-3.78, 6.05, 48.92], [-3.87, 10.08, 48.93], [-2.65, 8.05, 47.53], [-6.13, 6.07, 47.51], [-4.91, 4.03, 46.11], [-4.99, 8.08, 46.11], [-3.85, 10.12, 43.82], [-3.75, 6.08, 43.82], [-6.11, 6.08, 41.48], [-2.62, 8.1, 41.48], [-4.98, 8.1, 40.08], [-4.88, 4.07, 40.08], [-3.85, 10.12, 38.69], [-3.75, 6.09, 38.69], [-2.62, 8.1, 36.35], [-6.11, 6.08, 36.35], [-4.87, 4.1, 34.0], [-4.95, 8.12, 34.04], [-3.74, 6.13, 32.6], [-7.24, 4.09, 32.59], [-2.62, 8.12, 31.23], [-6.11, 6.15, 31.2], [-4.94, 4.03, 29.21], [-8.5, 6.04, 50.97], [-7.37, 8.06, 48.92], [3.31, 6.05, 48.93], [-6.24, 10.07, 47.53], [1.05, 2.04, 47.51], [-8.5, 6.05, 46.11], [2.19, 4.05, 46.11], [3.33, 6.08, 43.82], [-7.34, 8.1, 43.82], [1.06, 2.05, 41.48], [-6.21, 10.11, 41.48], [2.2, 4.07, 40.08], [-8.47, 6.08, 40.08], [3.33, 6.09, 38.69], [-7.34, 8.1, 38.69], [-6.21, 10.12, 36.35], [1.07, 2.05, 36.35], [-8.46, 6.1, 34.03], [2.2, 4.11, 34.03], [-7.31, 8.15, 32.72], [-0.05, 0.05, 32.59], [-6.18, 10.16, 31.26], [1.13, 2.09, 31.25], [-7.28, 8.28, 29.13]], "largest_force_eV_per_A": 0.142}, "notes_on_the_results": {"warnings": ["In the slab of RbLuS₂, the elements' potentials have shifted from the bulk's by amounts that differ by 0.32 eV, and their mean places its edges.", "RbLuS₂'s bare levels, and so the dipole, are those of its partly filled plane, and may be far from a real surface's. So may the line-up, where the crystals hardly bond.", "The joined cell has rearranged, moving an atom of Rb in RbLuS₂ by 2.5 Å, and another search could end elsewhere.", "Alone, the slab of RbLuS₂ has rearranged, moving an atom of Rb by 2.5 Å, much as in the joined cell. Its bare levels are that slab's, and the work is measured against it."]}, "run_times": ["structure search with the learned potential PET-MAD and D3 (216 atoms): 799 s on 16 vCPUs (AMD EPYC).", "r²SCAN+rVV10 potentials and edges of a bulk crystal in our DFT code (8 atoms): 7 s on 16 vCPUs (Intel Xeon).", "HSE06 band edges of a bulk crystal in our DFT code (8 atoms): 8 s on 16 vCPUs (AMD EPYC).", "r²SCAN+rVV10 potentials and edges of a bulk crystal in our DFT code (4 atoms): 9 s on 16 vCPUs (AMD EPYC).", "HSE06 band edges of a bulk crystal in our DFT code (4 atoms): 22 s on 16 vCPUs (AMD EPYC).", "r²SCAN+rVV10 relaxation of a slab in our DFT code, 3 runs (72 to 216 atoms): 170 to 3,742 s each on 16 vCPUs (Intel Xeon).", "r²SCAN+rVV10 single point of a slab in our DFT code, 2 runs (72 to 216 atoms): 124 to 2,982 s each on 16 vCPUs (Intel Xeon).", "r²SCAN+rVV10 relaxation of a slab in our DFT code (144 atoms): 46 s on 16 vCPUs (AMD EPYC).", "r²SCAN+rVV10 single point of a slab in our DFT code (144 atoms): 87 s on 16 vCPUs (Intel Xeon)."]}